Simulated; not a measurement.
{"material": "amorphous Mg₅₀Si₄₀Ta₁₀ oxynitride with 35% N", "family": "silicate, aluminate and oxynitride glasses", "design": {"Al": 0, "Mg": 50, "Sr": 0, "La": 0, "Y": 0, "Sc": 0, "Ta": 10, "Ti": 0, "nitrogen": 35}, "nominal_atomic_percent": {"Mg": 21.56, "Si": 17.25, "Ta": 4.31, "O": 36.97, "N": 19.91}, "method": "One small cell of this glass, which a learned potential quenched from the melt. r²SCAN in the DFT code relaxed the atoms without spin, in a cell whose volume the potential had set, and HSE06 was run on the result. A gap lies between a cell's highest filled and lowest empty levels at Γ, so tail and defect states count. The formation energy is from the elements' crystals and O₂ and N₂ molecules, with no correction. The quench is many orders of magnitude faster than any real melt's, and the glass has no hydrogen or pores, so a deposited film may be denser or lighter. This composition may crystallise, unmix or lose nitrogen when it is really melted.", "check_against_measurements": "None of these values has been checked against measurements.", "atoms_in_the_cell": {"Mg": 17, "N": 15, "O": 30, "Si": 14, "Ta": 3}, "shows_crystalline_order": false, "formation_energy_ev_per_atom": -2.248, "r2scan_gap_ev": 2.931, "hse06_gap_ev": 3.919, "relaxation": {"converged": true, "steps": 11, "energy_change_ev": -0.163, "largest_force_left_ev_per_angstrom": 0.025}, "structure_from_the_learned_potential": {"cubic_cell_side_angstrom": 9.855, "positions_angstrom": {"Mg": [[2.089, 7.392, 5.717], [0.675, 5.99, 8.751], [5.735, 7.157, 4.741], [6.939, 0.121, 3.948], [1.291, 0.175, 4.01], [9.649, 2.679, 8.491], [4.816, 9.445, 8.685], [1.836, 0.919, 1.005], [0.654, 9.306, 7.962], [8.714, 6.324, 3.612], [9.383, 8.558, 1.746], [8.006, 5.505, 0.69], [7.351, 0.367, 7.389], [1.102, 4.382, 5.873], [5.88, 2.399, 6.101], [4.394, 6.558, 0.748], [3.856, 1.508, 3.427]], "N": [[4.333, 7.434, 8.707], [5.024, 8.401, 1.472], [7.34, 0.212, 1.931], [9.02, 6.315, 5.673], [7.71, 7.492, 0.99], [4.899, 4.522, 1.303], [8.205, 2.709, 3.326], [2.194, 6.831, 0.376], [2.429, 4.954, 2.26], [2.791, 0.697, 5.469], [0.462, 2.442, 5.268], [4.118, 7.808, 6.013], [4.945, 9.471, 4.079], [5.189, 2.963, 8.13], [6.805, 9.129, 9.105]], "O": [[0.097, 2.112, 0.476], [1.64, 7.534, 7.708], [2.634, 3.132, 6.847], [0.39, 6.935, 2.562], [3.143, 2.353, 1.711], [3.879, 5.251, 7.29], [6.235, 6.31, 6.7], [0.955, 1.302, 7.638], [0.104, 5.205, 0.645], [9.828, 4.507, 7.572], [6.962, 2.93, 0.884], [7.6, 1.267, 5.493], [0.169, 0.455, 2.44], [2.665, 9.479, 9.233], [0.568, 8.522, 5.011], [2.258, 5.594, 4.887], [8.604, 6.739, 8.421], [3.318, 7.328, 3.253], [4.871, 5.403, 3.869], [9.595, 8.877, 9.609], [5.264, 0.367, 6.759], [2.788, 9.785, 2.581], [7.726, 2.098, 8.328], [8.756, 8.922, 6.927], [7.748, 3.746, 5.869], [7.709, 8.156, 4.473], [7.284, 4.615, 8.843], [7.403, 5.271, 2.682], [5.341, 2.702, 4.016], [2.867, 3.905, 9.408]], "Si": [[4.046, 8.744, 2.779], [3.254, 5.701, 3.601], [8.967, 8.042, 5.584], [2.687, 7.838, 9.012], [1.25, 6.009, 1.506], [1.729, 1.791, 6.296], [8.602, 2.516, 4.992], [6.636, 3.103, 9.046], [3.312, 3.879, 1.184], [6.597, 8.82, 1.008], [4.663, 6.705, 7.232], [8.176, 8.09, 9.27], [3.717, 3.777, 7.987], [4.222, 9.517, 5.665]], "Ta": [[8.041, 5.356, 7.003], [8.58, 1.69, 1.763], [6.096, 3.931, 2.692]]}}, "structure_relaxed_by_dft": {"cubic_cell_side_angstrom": 9.855, "positions_angstrom": {"Mg": [[2.088, 7.411, 5.696], [0.661, 6.03, 8.76], [5.718, 7.168, 4.74], [6.931, 0.159, 3.944], [1.309, 0.145, 3.978], [9.682, 2.678, 8.526], [4.806, 9.444, 8.692], [1.82, 0.929, 0.993], [0.599, 9.29, 7.929], [8.667, 6.365, 3.55], [9.416, 8.548, 1.708], [8.011, 5.495, 0.668], [7.321, 0.372, 7.43], [1.146, 4.358, 5.897], [5.904, 2.413, 6.067], [4.39, 6.553, 0.714], [3.847, 1.508, 3.438]], "N": [[4.33, 7.425, 8.7], [5.028, 8.348, 1.517], [7.343, 0.198, 1.94], [8.987, 6.341, 5.648], [7.733, 7.477, 1.007], [4.877, 4.53, 1.269], [8.298, 2.673, 3.347], [2.148, 6.864, 0.363], [2.437, 4.98, 2.256], [2.789, 0.684, 5.45], [0.484, 2.44, 5.32], [4.111, 7.798, 6.012], [4.95, 9.466, 4.093], [5.212, 2.949, 8.127], [6.789, 9.122, 9.14]], "O": [[0.107, 2.11, 0.49], [1.639, 7.566, 7.694], [2.651, 3.112, 6.856], [0.395, 6.938, 2.574], [3.137, 2.358, 1.724], [3.88, 5.239, 7.286], [6.226, 6.302, 6.688], [0.98, 1.278, 7.66], [0.1, 5.218, 0.642], [9.851, 4.518, 7.573], [6.95, 2.905, 0.891], [7.599, 1.282, 5.517], [0.204, 0.428, 2.408], [2.711, 9.491, 9.246], [0.563, 8.545, 5.035], [2.249, 5.598, 4.909], [8.581, 6.737, 8.401], [3.253, 7.375, 3.338], [4.842, 5.422, 3.862], [9.57, 8.866, 9.58], [5.266, 0.372, 6.757], [2.806, 9.798, 2.575], [7.748, 2.095, 8.344], [8.701, 8.926, 6.913], [7.796, 3.755, 5.867], [7.721, 8.167, 4.429], [7.285, 4.616, 8.853], [7.364, 5.247, 2.677], [5.349, 2.709, 3.965], [2.875, 3.899, 9.412]], "Si": [[4.04, 8.739, 2.801], [3.23, 5.737, 3.616], [8.949, 8.066, 5.569], [2.688, 7.857, 9.005], [1.239, 6.023, 1.504], [1.748, 1.762, 6.32], [8.641, 2.502, 5.009], [6.659, 3.103, 9.04], [3.297, 3.874, 1.185], [6.594, 8.789, 1.045], [4.659, 6.699, 7.23], [8.153, 8.077, 9.277], [3.738, 3.764, 7.992], [4.231, 9.51, 5.672]], "Ta": [[8.065, 5.355, 6.991], [8.591, 1.655, 1.78], [6.06, 3.933, 2.626]]}}, "run_times": ["a learned potential's quench at 7 K/ps in LAMMPS, 4 melts to a run, 4 runs (399 atoms): 3,390 to 5,241 s each on 4 vCPUs (AMD EPYC, Intel Xeon).", "a learned potential's quench of 6 small cells in LAMMPS (79 atoms): 230 s on 4 vCPUs (AMD EPYC).", "r²SCAN relaxation, 5 runs (79 to 83 atoms): 44 to 113 s each on 16 vCPUs (AMD EPYC, Intel Xeon).", "r²SCAN single point, 5 runs (79 to 83 atoms): 7 to 19 s each on 16 vCPUs (AMD EPYC, Intel Xeon).", "HSE06 single point, 5 runs (79 to 83 atoms): 19 to 26 s each on 16 vCPUs (AMD EPYC, Intel Xeon)."]}